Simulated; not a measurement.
{"material": "amorphous Si₇₅Ta₁₆La₉ oxide", "family": "silicate, aluminate and oxynitride glasses", "design": {"Al": 0, "Mg": 0, "Sr": 0, "La": 9, "Y": 0, "Sc": 0, "Ta": 16, "Ti": 0, "nitrogen": 0}, "nominal_atomic_percent": {"Si": 24.71, "Ta": 5.27, "La": 2.96, "O": 67.05}, "method": "One small cell of this glass, which a learned potential quenched from the melt. r²SCAN in the DFT code relaxed the atoms without spin, in a cell whose volume the potential had set, and HSE06 was run on the result. A gap lies between a cell's highest filled and lowest empty levels at Γ, so tail and defect states count. The formation energy is from the elements' crystals and O₂ and N₂ molecules, with no correction. The quench is many orders of magnitude faster than any real melt's, and the glass has no hydrogen or pores, so a deposited film may be denser or lighter. This composition may crystallise or unmix when it is really melted.", "check_against_measurements": "None of these values has been checked against measurements.", "atoms_in_the_cell": {"La": 2, "O": 53, "Si": 20, "Ta": 4}, "shows_crystalline_order": false, "formation_energy_ev_per_atom": -2.974, "r2scan_gap_ev": 4.243, "hse06_gap_ev": 5.402, "relaxation": {"converged": true, "steps": 8, "energy_change_ev": -0.156, "largest_force_left_ev_per_angstrom": 0.058}, "structure_from_the_learned_potential": {"cubic_cell_side_angstrom": 10.709, "positions_angstrom": {"La": [[1.286, 0.976, 8.7], [7.714, 2.73, 9.502]], "O": [[0.875, 10.422, 10.55], [4.775, 0.669, 1.099], [3.77, 1.787, 7.81], [0.175, 7.278, 4.387], [3.654, 10.638, 9.479], [10.117, 2.933, 2.955], [2.458, 7.663, 9.868], [1.144, 3.355, 7.447], [4.997, 7.65, 2.877], [3.078, 5.484, 8.51], [1.353, 0.175, 6.587], [7.25, 0.503, 0.379], [7.558, 7.804, 3.381], [2.021, 5.335, 0.181], [10.458, 8.045, 10.028], [6.303, 3.626, 4.851], [8.034, 9.216, 9.448], [0.856, 8.153, 2.069], [7.112, 5.638, 6.786], [5.631, 1.151, 5.183], [8.869, 5.648, 3.909], [9.503, 5.14, 1.501], [8.601, 6.756, 8.695], [3.317, 0.079, 4.771], [8.33, 7.457, 0.656], [9.863, 2.81, 5.72], [1.079, 9.773, 4.136], [5.538, 9.256, 10.458], [0.271, 3.291, 0.393], [4.82, 6.312, 5.137], [5.21, 3.982, 7.796], [6.162, 0.513, 8.81], [9.145, 4.258, 7.879], [4.272, 2.767, 3.497], [3.551, 4.152, 6.005], [2.422, 3.294, 1.756], [1.23, 1.79, 4.469], [6.541, 5.618, 1.771], [9.721, 6.149, 6.328], [2.682, 7.584, 4.013], [5.627, 9.265, 4.798], [2.492, 3.017, 9.714], [3.66, 5.322, 2.992], [6.573, 1.788, 2.783], [4.859, 3.821, 1.143], [4.556, 6.147, 10.647], [3.07, 9.334, 1.031], [9.8, 1.899, 8.276], [4.648, 10.161, 6.992], [8.51, 2.788, 0.813], [0.526, 4.614, 4.602], [6.682, 4.605, 10.054], [6.464, 9.895, 2.44]], "Si": [[4.203, 10.102, 0.241], [6.806, 10.123, 9.923], [5.671, 5.072, 0.474], [4.767, 10.497, 5.4], [6.17, 8.641, 3.396], [6.289, 0.601, 1.731], [3.805, 3.826, 2.38], [1.702, 0.298, 5.031], [9.754, 3.519, 1.474], [0.134, 3.012, 4.4], [1.818, 3.726, 0.312], [10.221, 3.117, 7.288], [10.199, 5.891, 4.793], [4.012, 6.704, 3.76], [4.59, 0.464, 8.232], [8.608, 5.767, 7.423], [5.706, 2.319, 4.067], [8.871, 7.841, 9.876], [3.074, 6.183, 9.971], [1.235, 8.232, 3.659]], "Ta": [[8.172, 6.348, 2.225], [3.173, 3.717, 7.783], [5.502, 4.796, 6.102], [1.301, 8.709, 0.307]]}}, "structure_relaxed_by_dft": {"cubic_cell_side_angstrom": 10.709, "positions_angstrom": {"La": [[1.284, 0.999, 8.732], [7.779, 2.702, 9.51]], "O": [[0.91, 10.354, 10.531], [4.776, 0.686, 1.058], [3.817, 1.814, 7.793], [0.145, 7.299, 4.373], [3.654, 10.636, 9.461], [10.115, 2.932, 2.955], [2.474, 7.647, 9.839], [1.164, 3.369, 7.432], [4.944, 7.651, 2.854], [3.09, 5.455, 8.516], [1.405, 0.249, 6.621], [7.267, 0.473, 0.398], [7.494, 7.804, 3.348], [2.075, 5.335, 0.212], [10.428, 8.016, 10.1], [6.28, 3.593, 4.883], [8.039, 9.219, 9.441], [0.881, 8.217, 2.096], [7.158, 5.584, 6.763], [5.636, 1.115, 5.134], [8.861, 5.667, 3.897], [9.434, 5.11, 1.471], [8.595, 6.77, 8.667], [3.312, 0.089, 4.758], [8.258, 7.418, 0.622], [9.866, 2.845, 5.723], [1.051, 9.792, 4.212], [5.545, 9.254, 10.47], [0.279, 3.314, 0.383], [4.828, 6.312, 5.121], [5.202, 4.004, 7.794], [6.17, 0.508, 8.82], [9.183, 4.266, 7.918], [4.258, 2.777, 3.503], [3.557, 4.199, 5.999], [2.396, 3.286, 1.778], [1.232, 1.814, 4.474], [6.528, 5.575, 1.811], [9.754, 6.127, 6.323], [2.67, 7.607, 4.051], [5.574, 9.215, 4.812], [2.512, 3.019, 9.73], [3.629, 5.333, 2.988], [6.559, 1.822, 2.752], [4.82, 3.843, 1.134], [4.605, 6.15, 10.613], [3.089, 9.321, 1.02], [9.835, 1.911, 8.272], [4.645, 10.183, 6.983], [8.547, 2.728, 0.815], [0.53, 4.63, 4.573], [6.71, 4.564, 10.083], [6.372, 9.922, 2.472]], "Si": [[4.201, 10.099, 0.229], [6.805, 10.113, 9.936], [5.684, 5.053, 0.47], [4.751, 10.479, 5.388], [6.117, 8.632, 3.393], [6.272, 0.613, 1.72], [3.78, 3.835, 2.384], [1.71, 0.332, 5.057], [9.762, 3.511, 1.469], [0.136, 3.027, 4.399], [1.836, 3.727, 0.315], [10.246, 3.124, 7.283], [10.196, 5.893, 4.774], [3.984, 6.711, 3.765], [4.597, 0.473, 8.232], [8.639, 5.752, 7.417], [5.695, 2.306, 4.053], [8.853, 7.827, 9.875], [3.105, 6.174, 9.976], [1.228, 8.27, 3.696]], "Ta": [[8.149, 6.349, 2.215], [3.198, 3.72, 7.761], [5.513, 4.81, 6.102], [1.319, 8.665, 0.31]]}}, "run_times": ["a learned potential's quench at 7 K/ps in LAMMPS, 4 melts to a run, 4 runs (398 to 400 atoms): 2,519 to 2,548 s each on 4 vCPUs (Intel Xeon).", "a learned potential's quench of 6 small cells in LAMMPS (79 atoms): 148 s on 4 vCPUs (Intel Xeon).", "r²SCAN relaxation, 6 runs (79 to 82 atoms): 47 to 91 s each on 16 vCPUs (AMD EPYC, Intel Xeon).", "r²SCAN single point, 6 runs (79 to 82 atoms): 8 to 14 s each on 16 vCPUs (AMD EPYC, Intel Xeon).", "HSE06 single point, 6 runs (79 to 82 atoms): 11 to 41 s each on 16 vCPUs (AMD EPYC, Intel Xeon)."]}